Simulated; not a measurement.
{"material": "Im-3 IrSb₃(110) on P31c Si₃N₄(10-10)", "family": "junctions of semiconductors and insulators", "design": {"substrate": "Si3N4 P31c", "film": "IrSb3", "fit": 1}, "method": "One abrupt interface between two stoichiometric slabs in vacuum, at 0 K, with the film strained to the substrate. Indices are on the axes of each space group's standard setting. Each crystal was relaxed beforehand in r²SCAN+rVV10 in VASP. The learned potential PET-MAD ranked its faces and endings, and with D3 chose the arrangement, and but for magnetic metals and some other magnets set the film's thinning and inner displacements and each slab's far face, which DFT holds as they are. r²SCAN+rVV10 in our DFT code (PAW, 480 eV, dipole correction) relaxed up to 6 Å on each side of the interface, and the same atoms of each slab alone, for up to three pairs of endings. The values are those of the pair with the highest work of separation less the cost of its two cuts, which is the potential's less what the bare slabs gain in DFT. That pair's bare film is then compared, by its shape, with a table, made once beforehand, of the substrates that this library's calculations relaxed for the same cut of its face. Here the most like of them lies clearly above the lowest in a cell that tiles this one, of those with no more paired anions. So the film is also started from that lowest slab, strained to fit, and relaxed and run in the same way as the search's. It ends 0.30 J/m² lower, so the work of separation, the film's bare levels and the dipole are that film's. The field that carries the film's band edges to the interface in the joined cell is still fitted with the search's own film. Band edges are those of the unstrained bulk crystals in HSE06, plus any spin–orbit shift, lined up by the atoms' potentials in each slab's middle, and followed to the interface along any field there. The spin–orbit shifts of IrSb₃ are from r²SCAN in VASP.", "check_against_measurements": {"summary": "The valence offsets were compared with published measurements on 103 pairs, whatever face was measured, and the conduction offsets on 40, many of them derived from measured gaps. They were 0.91 and 0.93 eV off (root mean square). Half of the valence offsets were within 0.38 eV, but 19 missed by over 1 eV, and the worst by 3.9 eV. Sorted afterwards, those with a face that is said to be made neutral by a partly filled plane, or with a warning of a field, did no better than predicting no change, and those with a gap of over 6 eV were about 1.2 eV off. The work and the dipole are unchecked. About a fifth of the library was added after this comparison: most of its magnets, ordered alloys and semimetals, every crystal of over 24 atoms, and those with Pr, Nd or a noble gas.", "properties": {"valence offset": {"bar": "missed, with a mean error in a change of 0.92 eV, against a bar of 0.35 and 1.76 for predicting no change", "least_change_taken_as_resolved": "0.95 eV"}, "conduction offset": {"bar": "missed, with a mean error in a change of 0.70 eV, against a bar of 0.35 and 1.42 for predicting no change", "least_change_taken_as_resolved": "0.95 eV"}}}, "warnings": ["Only those faces of Si₃N₄ that have small cells were tried, so it may have one of lower energy.", "Nothing tests how far the two crystals would react in time, or whether this interface could be grown. Other faces, endings or oxygen contents can give very different values."], "caution": "Some of these results are doubtful; see the notes after them.", "substrate": {"formula": "Si3N4", "space_group": "P31c", "lattice_lengths_A": [7.744, 7.744, 5.614], "face": "(10-10)", "cells_in_the_ending": 1, "outer_planes_before_relaxing": "Si, SiN at 0.7 Å, N₄ at 1.2 Å, Si at 1.7 Å (the cut goes through a plane of Si₂, and leaves it partly filled, with Si)", "on_the_relaxed_bare_face": "each element's outermost atom lies at a depth of 0.0 Å for Si and 0.1 Å for N", "hse06_gap_eV": 6.14, "r2scan_rvv10_gap_without_spin_orbit_coupling_eV": 5.31, "spin_orbit_coupling_included": false, "bare_ionisation_energy_eV": 6.66, "bare_electron_affinity_eV": 0.52}, "film": {"formula": "IrSb3", "space_group": "Im-3", "lattice_lengths_A": [9.291, 9.291, 9.291], "face": "(110)", "cells_in_the_ending": 1, "outer_planes_before_relaxing": "Ir, Sb₃ at 1.1 Å, Sb₂ at 2.2 Å (the cut goes through a plane of Ir₂, and leaves it partly filled, with Ir)", "on_the_relaxed_bare_face": "each element's outermost atom lies at a depth of 0.0 Å for Sb and 1.4 Å for Ir", "note": "The lattice lengths are the unstrained crystal's, and the bare levels the strained film's.", "hse06_gap_eV": 0.7, "r2scan_rvv10_gap_without_spin_orbit_coupling_eV": 0.42, "spin_orbit_coupling_included": true, "bare_ionisation_energy_eV": 4.62, "bare_electron_affinity_eV": 3.92}, "fit": "2 cells of IrSb₃(110) on 3 of Si₃N₄(10-10), with [001] along [1-213], in 130.4 Å² and 380 atoms; the film is strained by +4.7% and +2.1% in the plane and −2.2% along its normal", "values": {"valence_offset_eV": null, "conduction_offset_eV": null, "work_of_separation_J_per_m2": null, "shortest_distance_across_A": 2.1, "interface_dipole_eV": null, "alignment": null}, "standard_errors": {}, "definitions": {"valence_offset_eV": "The film's valence edge less the substrate's.", "conduction_offset_eV": "The film's conduction edge less the substrate's.", "work_of_separation_J_per_m2": "The energy to part the interface into two relaxed slabs, with the film still strained.", "shortest_distance_across_A": "The shortest distance between an atom of the substrate and one of the film.", "interface_dipole_eV": "How far joining raises the film's levels against the substrate's, from where a common vacuum level puts them."}, "search": ["Si₃N₄ ends, before relaxing and in one cell of its face, in Si, SiN at 0.7 Å, N₄ at 1.2 Å, Si at 1.7 Å (the cut goes through a plane of Si₂, and leaves it partly filled, with Si)", "IrSb₃ ends, before relaxing and in one cell of its face, in Ir, Sb₃ at 1.1 Å, Sb₂ at 2.2 Å (the cut goes through a plane of Ir₂, and leaves it partly filled, with Ir)"], "other_endings": null, "bonding": "shortest distance across 2.10 Å (Ir–N, the film's atom first); contacts within 1.17 times their covalent radii and 0.7 Å of both atoms' shortest: Ir–N 3.1 per nm² at 2.10–2.21 Å, Sb–Si 3.8 per nm² at 2.51–2.65 Å", "structure": {"cell_A": [[5.614, 7.744, 0.0], [-11.227, 7.744, 0.0], [0.0, 0.0, 60.48]], "symbols": "Si Si N N N N N Si Si Si Si N N N N N N Si Si Si Si N N N N N Si Si Si Si N N N N N Si Si Si Si N N N N N N Si Si Si Si N N N N N Si Si Si Si N N N N N Si Si Si Si N N N N N N Si Si Si Si N N N N N Si Si Si Si N N N N N Si Si Si Si N N N N N N Si Si Si Si N N N N N Si Si Si Si N N N N N Si Si Si Si N N N N N N Si Si Si Si N N N N N Si Si Si Si N N N N N Si Si Si Si N N N N N N Si Si Si Si N N N N N Si Si Si Si N N N N N Si Si Si Si N N N N N N Si Si Si Si N N N N N Si Si Si Si N N N N N Si Si Si Si N N N N N N Si Si Si Si N N N N N Si Si Si Si N N N N N Si Si Si Si N N N N N N Si Si Si Si N N N N N Si Si Ir Sb Sb Sb Sb Sb Sb Ir Ir Sb Sb Sb Sb Sb Sb Ir Ir Sb Sb Sb Sb Sb Sb Ir Ir Sb Sb Sb Sb Sb Sb Ir Ir Sb Sb Sb Sb Sb Sb Ir Ir Sb Sb Sb Sb Sb Sb Ir Ir Sb Sb Sb Sb Sb Sb Ir Ir Sb Sb Sb Sb Sb Sb Ir Ir Sb Sb Sb Sb Sb Sb Ir Ir Sb Sb Sb Sb Sb Sb Ir Ir Sb Sb Sb Sb Sb Sb Ir Ir Sb Sb Sb Sb Sb Sb Ir Ir Sb Sb Sb Sb Sb Sb Ir Ir Sb Sb Sb Sb Sb Sb Ir Ir Sb Sb Sb Sb Sb Sb Ir Ir Sb Sb Sb Sb Sb Sb Ir", "substrate_atoms": 252, "positions_from_the_learned_potential_A": [[-0.04, 8.5, 7.57], [-2.97, 10.08, 8.2], [-4.02, 8.8, 7.72], [-1.34, 9.38, 8.05], [-3.43, 11.58, 7.85], [-5.53, 14.63, 8.06], [-8.28, 6.31, 8.42], [-9.55, 7.31, 8.68], [-6.77, 6.42, 9.18], [-1.21, 9.33, 9.86], [-2.96, 12.46, 9.16], [-6.88, 4.86, 9.86], [-2.72, 10.05, 10.01], [-9.64, 7.73, 10.35], [-6.77, 7.7, 10.36], [-5.45, 10.17, 10.35], [-4.15, 12.72, 10.48], [-5.64, 4.11, 10.79], [-4.01, 9.36, 10.88], [-4.0, 14.16, 11.43], [-6.79, 7.4, 12.03], [-5.39, 14.25, 12.45], [-8.21, 6.5, 12.43], [-0.32, 11.62, 12.52], [-4.08, 9.43, 12.6], [-1.28, 8.9, 12.9], [-0.0, 10.05, 13.17], [-5.61, 5.22, 13.56], [-2.81, 9.09, 13.72], [-8.42, 6.17, 14.11], [-4.08, 12.77, 14.38], [-6.89, 5.56, 14.68], [-8.74, 7.74, 14.76], [-5.4, 10.41, 14.86], [-2.59, 10.37, 14.88], [-3.97, 11.3, 15.29], [-1.17, 10.3, 15.87], [-6.78, 5.5, 16.42], [-2.81, 7.97, 16.44], [-1.28, 8.77, 16.69], [-8.2, 6.32, 16.97], [-3.97, 11.62, 16.99], [-1.16, 11.62, 16.99], [-5.4, 14.07, 17.01], [-4.08, 8.77, 17.3], [-0.0, 7.97, 17.54], [-3.97, 13.24, 17.57], [-3.97, 10.3, 18.11], [-1.17, 11.3, 18.69], [-5.4, 10.37, 19.11], [-2.59, 10.41, 19.13], [-0.32, 7.74, 19.23], [-4.08, 13.3, 19.3], [-6.89, 5.03, 19.61], [-5.61, 6.17, 19.88], [-0.0, 9.09, 20.26], [-2.81, 12.97, 20.43], [-2.81, 10.05, 20.81], [-4.08, 8.9, 21.08], [-1.27, 9.47, 21.36], [-3.11, 11.63, 21.48], [-5.39, 14.25, 21.55], [-8.18, 6.48, 21.59], [-9.58, 7.4, 22.0], [-6.77, 6.41, 22.6], [-1.17, 9.46, 23.09], [-2.81, 11.87, 23.19], [-6.9, 4.94, 23.54], [-2.61, 10.21, 23.66], [-4.01, 7.76, 23.64], [-1.15, 7.84, 23.6], [-5.44, 10.24, 23.75], [-4.07, 12.61, 24.11], [-5.58, 4.17, 24.47], [-4.01, 9.39, 24.18], [-4.03, 14.13, 24.94], [-6.73, 7.29, 25.39], [-5.52, 14.11, 25.78], [-8.33, 6.84, 25.98], [-0.11, 11.59, 26.21], [-4.1, 9.41, 25.94], [-1.25, 8.9, 26.26], [0.07, 9.94, 26.57], [-2.87, 8.46, 26.68], [-5.66, 8.5, 7.57], [-8.59, 10.08, 8.2], [-9.63, 8.8, 7.72], [-6.95, 9.38, 8.05], [2.19, 3.83, 7.85], [0.08, 6.88, 8.06], [2.95, 6.31, 8.42], [1.68, 7.31, 8.68], [4.45, 6.42, 9.18], [-6.82, 9.33, 9.86], [2.66, 4.72, 9.16], [-6.88, 12.6, 9.86], [-8.33, 10.05, 10.01], [1.59, 7.73, 10.35], [4.46, 7.7, 10.36], [0.17, 2.43, 10.35], [1.47, 4.97, 10.48], [-5.64, 11.85, 10.79], [-9.63, 9.36, 10.88], [1.62, 6.41, 11.43], [4.44, 7.4, 12.03], [0.22, 6.51, 12.45], [3.02, 6.5, 12.43], [-5.93, 11.62, 12.52], [-9.7, 9.43, 12.6], [-6.89, 8.9, 12.9], [-5.61, 10.05, 13.17], [-5.61, 12.97, 13.56], [-8.42, 9.09, 13.72], [2.81, 6.17, 14.11], [1.53, 5.03, 14.38], [-6.89, 13.3, 14.68], [2.49, 7.74, 14.76], [0.22, 2.66, 14.86], [-8.2, 10.37, 14.88], [1.64, 3.56, 15.29], [-6.78, 10.3, 15.87], [-6.78, 13.24, 16.42], [-8.42, 7.97, 16.44], [-6.89, 8.77, 16.69], [3.02, 6.32, 16.97], [1.64, 3.87, 16.99], [-6.78, 11.62, 16.99], [0.22, 6.32, 17.01], [-9.7, 8.77, 17.3], [-5.61, 7.97, 17.54], [1.64, 5.5, 17.57], [1.64, 2.56, 18.11], [-6.78, 11.3, 18.69], [0.22, 2.63, 19.11], [-8.2, 10.41, 19.13], [-5.93, 7.74, 19.23], [1.53, 5.56, 19.3], [-6.89, 12.77, 19.61], [-5.61, 13.92, 19.88], [-5.61, 9.09, 20.26], [2.81, 5.22, 20.43], [-8.42, 10.05, 20.81], [-9.7, 8.9, 21.08], [-6.89, 9.43, 21.38], [2.46, 3.88, 21.47], [0.22, 6.52, 21.55], [3.04, 6.51, 21.54], [1.65, 7.41, 21.96], [4.44, 6.4, 22.55], [-6.79, 9.36, 23.13], [2.74, 4.08, 23.19], [-6.93, 12.64, 23.38], [-8.25, 10.16, 23.62], [-9.59, 7.65, 23.7], [-6.76, 7.72, 23.7], [0.12, 2.3, 23.98], [1.56, 4.91, 24.14], [-5.67, 11.9, 24.33], [-9.6, 9.29, 24.2], [1.67, 6.49, 24.81], [4.47, 7.36, 25.32], [0.14, 6.39, 25.54], [2.92, 6.84, 25.94], [-6.17, 11.57, 25.94], [-9.74, 9.36, 25.94], [-6.85, 8.82, 26.22], [-5.66, 10.02, 26.41], [-8.51, 8.46, 26.65], [-0.04, 0.75, 7.57], [-2.97, 2.34, 8.2], [1.6, 8.8, 7.72], [-1.34, 1.63, 8.05], [-3.43, 3.83, 7.85], [-5.53, 6.88, 8.06], [-2.66, 6.31, 8.42], [-3.93, 7.31, 8.68], [-1.16, 6.42, 9.18], [-1.21, 1.58, 9.86], [-2.96, 4.72, 9.16], [-1.27, 4.86, 9.86], [-2.72, 2.3, 10.01], [-4.03, 7.73, 10.35], [-1.15, 7.7, 10.36], [0.17, 10.17, 10.35], [-4.15, 4.97, 10.48], [-0.03, 4.11, 10.79], [1.6, 9.36, 10.88], [-4.0, 6.41, 11.43], [-1.17, 7.4, 12.03], [-5.39, 6.51, 12.45], [-2.6, 6.5, 12.43], [-0.32, 3.87, 12.52], [1.53, 9.43, 12.6], [-1.28, 1.16, 12.9], [-0.0, 2.3, 13.17], [-0.0, 5.22, 13.56], [2.81, 9.09, 13.72], [-2.81, 6.17, 14.11], [-4.08, 5.03, 14.38], [-1.28, 5.56, 14.68], [-3.12, 7.74, 14.76], [0.22, 10.41, 14.86], [-2.59, 2.63, 14.88], [-3.97, 3.56, 15.29], [-1.17, 2.56, 15.87], [-1.17, 5.5, 16.42], [2.81, 7.97, 16.44], [-1.28, 1.03, 16.69], [-2.59, 6.32, 16.97], [-3.97, 3.87, 16.99], [-1.16, 3.87, 16.99], [-5.4, 6.32, 17.01], [1.53, 8.77, 17.3], [-0.0, 0.22, 17.54], [-3.97, 5.5, 17.57], [1.64, 10.3, 18.11], [-1.17, 3.56, 18.69], [0.22, 10.37, 19.11], [-2.59, 2.66, 19.13], [5.3, 7.74, 19.23], [-4.08, 5.56, 19.3], [-1.28, 5.03, 19.61], [-0.0, 6.17, 19.88], [-0.0, 1.35, 20.26], [-2.81, 5.22, 20.43], [-2.81, 2.3, 20.81], [1.53, 8.9, 21.08], [-1.26, 1.71, 21.39], [-3.09, 3.89, 21.48], [-5.39, 6.5, 21.56], [-2.58, 6.52, 21.55], [-3.98, 7.42, 21.98], [-1.17, 6.48, 22.56], [-1.18, 1.62, 23.12], [-2.75, 4.13, 23.19], [-1.3, 5.03, 23.52], [-2.59, 2.47, 23.63], [1.66, 7.77, 23.61], [4.42, 7.71, 23.64], [0.18, 10.31, 23.73], [-4.03, 4.92, 24.07], [-0.12, 4.78, 24.85], [1.6, 9.41, 24.11], [-3.97, 6.47, 24.82], [-1.11, 7.45, 25.28], [-5.36, 6.42, 25.8], [-2.66, 6.93, 25.82], [-0.54, 3.84, 26.16], [1.51, 9.31, 25.81], [-1.26, 1.09, 26.26], [-0.14, 2.31, 25.8], [2.72, 8.45, 26.66], [-10.05, 9.33, 52.91], [-1.22, 2.07, 52.3], [2.94, 7.3, 52.26], [-0.11, 11.18, 52.12], [-9.56, 7.86, 50.96], [-5.81, 13.39, 51.03], [-1.88, 12.41, 50.14], [1.34, 7.33, 50.09], [-1.55, 3.49, 50.09], [1.68, 9.98, 50.04], [3.69, 6.86, 48.99], [-0.21, 1.47, 49.03], [-0.07, 11.19, 48.05], [-1.9, 4.8, 47.81], [-0.1, 7.25, 47.82], [-7.14, 13.16, 46.85], [-9.95, 9.29, 46.85], [1.66, 6.04, 45.89], [-0.14, 3.58, 45.89], [-5.79, 15.14, 45.67], [-3.96, 4.03, 44.65], [-0.07, 9.42, 44.66], [3.7, 8.57, 43.67], [-1.53, 3.48, 43.64], [1.28, 7.35, 43.64], [-3.95, 13.89, 43.61], [-1.91, 10.69, 42.63], [-5.8, 5.29, 42.61], [-5.68, 15.06, 41.61], [0.9, 8.67, 41.39], [-2.91, 3.38, 41.39], [-9.95, 9.29, 40.43], [-7.14, 13.16, 40.43], [-1.15, 2.17, 39.47], [2.66, 7.46, 39.46], [-0.18, 11.27, 39.24], [-9.57, 7.9, 38.22], [-5.68, 13.29, 38.23], [-1.91, 12.44, 37.25], [1.28, 7.36, 37.22], [-1.53, 3.48, 37.22], [1.66, 10.01, 37.19], [3.71, 6.82, 36.2], [-0.19, 1.42, 36.19], [-0.07, 11.18, 35.19], [-1.9, 4.8, 34.97], [-0.1, 7.25, 34.97], [-4.33, 5.42, 34.0], [-9.95, 9.29, 34.0], [1.66, 6.05, 33.0], [-0.14, 3.6, 33.01], [-5.78, 15.14, 32.84], [-3.94, 4.06, 31.73], [-0.05, 9.42, 31.8], [3.78, 8.63, 30.82], [-1.48, 3.59, 30.7], [1.36, 7.4, 30.74], [-4.0, 13.85, 30.8], [-1.96, 10.52, 29.73], [-6.02, 5.18, 29.75], [-5.63, 15.09, 28.78], [1.28, 8.94, 28.66], [-2.93, 3.71, 28.47], [-6.55, 13.04, 27.42], [-1.63, 9.33, 52.91], [-4.03, 9.81, 52.3], [-5.48, 7.3, 52.26], [-8.53, 11.18, 52.12], [-1.14, 7.86, 50.96], [-3.0, 5.65, 51.03], [0.93, 4.66, 50.14], [-7.09, 7.33, 50.09], [-4.36, 11.23, 50.09], [-6.74, 9.98, 50.04], [-4.73, 6.86, 48.99], [-3.02, 9.21, 49.03], [-8.49, 11.19, 48.05], [-4.71, 12.54, 47.81], [-8.52, 7.25, 47.82], [-4.33, 5.42, 46.85], [-1.53, 9.29, 46.85], [-6.76, 6.04, 45.89], [-2.95, 11.33, 45.89], [-2.99, 7.4, 45.67], [-6.76, 11.77, 44.65], [-8.49, 9.42, 44.66], [-4.72, 8.57, 43.67], [-4.34, 11.23, 43.64], [-7.14, 7.35, 43.64], [-1.15, 6.14, 43.61], [0.9, 2.94, 42.63], [2.62, 5.29, 42.61], [-2.87, 7.31, 41.61], [-7.52, 8.67, 41.39], [-5.72, 11.13, 41.39], [-1.53, 9.29, 40.43], [-4.33, 5.42, 40.43], [-3.96, 9.91, 39.47], [-5.76, 7.46, 39.46], [-8.6, 11.27, 39.24], [-1.15, 7.9, 38.22], [-2.87, 5.55, 38.23], [0.9, 4.7, 37.25], [-7.14, 7.36, 37.22], [-4.34, 11.23, 37.22], [-6.76, 10.01, 37.19], [-4.72, 6.82, 36.2], [-2.99, 9.16, 36.19], [-8.49, 11.18, 35.19], [-4.71, 12.54, 34.97], [-8.52, 7.25, 34.97], [-7.14, 13.16, 34.0], [-1.53, 9.29, 34.0], [-6.77, 6.01, 33.08], [-2.91, 11.32, 33.06], [-2.95, 7.37, 32.81], [-6.72, 11.84, 31.81], [-8.42, 9.49, 31.96], [-4.82, 8.55, 30.98], [-4.32, 11.17, 30.87], [-7.23, 7.36, 30.87], [-1.13, 6.23, 30.62], [1.1, 3.1, 29.82], [2.95, 5.39, 29.54], [-3.44, 7.19, 28.82], [-7.92, 9.03, 29.01], [-5.69, 11.02, 28.71], [-4.78, 5.26, 27.53]], "relaxed_positions_A": [[-0.04, 8.5, 7.57], [-2.97, 10.08, 8.2], [-4.02, 8.8, 7.72], [-1.34, 9.38, 8.05], [-3.43, 11.58, 7.85], [-5.53, 14.63, 8.06], [-8.28, 6.31, 8.42], [-9.55, 7.31, 8.68], [-6.77, 6.42, 9.18], [-1.21, 9.33, 9.86], [-2.96, 12.46, 9.16], [-6.88, 4.86, 9.86], [-2.72, 10.05, 10.01], [-9.64, 7.73, 10.35], [-6.77, 7.7, 10.36], [-5.45, 10.17, 10.35], [-4.15, 12.72, 10.48], [-5.64, 4.11, 10.79], [-4.01, 9.36, 10.88], [-4.0, 14.16, 11.43], [-6.79, 7.4, 12.03], [-5.39, 14.25, 12.45], [-8.21, 6.5, 12.43], [-0.32, 11.62, 12.52], [-4.08, 9.43, 12.6], [-1.28, 8.9, 12.9], [-0.0, 10.05, 13.17], [-5.61, 5.22, 13.56], [-2.81, 9.09, 13.72], [-8.42, 6.17, 14.11], [-4.08, 12.77, 14.38], [-6.89, 5.56, 14.68], [-8.74, 7.74, 14.76], [-5.4, 10.41, 14.86], [-2.59, 10.37, 14.88], [-3.97, 11.3, 15.29], [-1.17, 10.3, 15.87], [-6.78, 5.5, 16.42], [-2.81, 7.97, 16.44], [-1.28, 8.77, 16.69], [-8.2, 6.32, 16.97], [-3.97, 11.62, 16.99], [-1.16, 11.62, 16.99], [-5.4, 14.07, 17.01], [-4.08, 8.77, 17.3], [-0.0, 7.97, 17.54], [-3.97, 13.24, 17.57], [-3.97, 10.3, 18.11], [-1.17, 11.3, 18.69], [-5.4, 10.37, 19.11], [-2.59, 10.41, 19.13], [-0.32, 7.74, 19.23], [-4.08, 13.3, 19.3], [-6.89, 5.03, 19.61], [-5.61, 6.17, 19.88], [-0.0, 9.09, 20.26], [-2.81, 12.97, 20.43], [-2.81, 10.05, 20.81], [-4.08, 8.9, 21.08], [-1.27, 9.47, 21.37], [-3.11, 11.63, 21.49], [-5.39, 14.25, 21.56], [-8.19, 6.48, 21.6], [-9.59, 7.4, 22.0], [-6.78, 6.41, 22.61], [-1.17, 9.46, 23.1], [-2.81, 11.87, 23.19], [-6.91, 4.94, 23.55], [-2.62, 10.22, 23.67], [-4.01, 7.76, 23.65], [-1.15, 7.84, 23.62], [-5.46, 10.24, 23.79], [-4.08, 12.6, 24.12], [-5.58, 4.19, 24.47], [-4.01, 9.39, 24.2], [-4.03, 14.13, 24.94], [-6.73, 7.29, 25.41], [-5.51, 14.1, 25.8], [-8.33, 6.84, 25.98], [-0.04, 11.6, 26.22], [-4.1, 9.4, 25.96], [-1.24, 8.89, 26.28], [0.08, 9.93, 26.55], [-2.86, 8.45, 26.69], [-5.66, 8.5, 7.57], [-8.59, 10.08, 8.2], [-9.63, 8.8, 7.72], [-6.95, 9.38, 8.05], [2.19, 3.83, 7.85], [0.08, 6.88, 8.06], [2.95, 6.31, 8.42], [1.68, 7.31, 8.68], [4.45, 6.42, 9.18], [-6.82, 9.33, 9.86], [2.66, 4.72, 9.16], [-6.88, 12.6, 9.86], [-8.33, 10.05, 10.01], [1.59, 7.73, 10.35], [4.46, 7.7, 10.36], [0.17, 2.43, 10.35], [1.47, 4.97, 10.48], [-5.64, 11.85, 10.79], [-9.63, 9.36, 10.88], [1.62, 6.41, 11.43], [4.44, 7.4, 12.03], [0.22, 6.51, 12.45], [3.02, 6.5, 12.43], [-5.93, 11.62, 12.52], [-9.7, 9.43, 12.6], [-6.89, 8.9, 12.9], [-5.61, 10.05, 13.17], [-5.61, 12.97, 13.56], [-8.42, 9.09, 13.72], [2.81, 6.17, 14.11], [1.53, 5.03, 14.38], [-6.89, 13.3, 14.68], [2.49, 7.74, 14.76], [0.22, 2.66, 14.86], [-8.2, 10.37, 14.88], [1.64, 3.56, 15.29], [-6.78, 10.3, 15.87], [-6.78, 13.24, 16.42], [-8.42, 7.97, 16.44], [-6.89, 8.77, 16.69], [3.02, 6.32, 16.97], [1.64, 3.87, 16.99], [-6.78, 11.62, 16.99], [0.22, 6.32, 17.01], [-9.7, 8.77, 17.3], [-5.61, 7.97, 17.54], [1.64, 5.5, 17.57], [1.64, 2.56, 18.11], [-6.78, 11.3, 18.69], [0.22, 2.63, 19.11], [-8.2, 10.41, 19.13], [-5.93, 7.74, 19.23], [1.53, 5.56, 19.3], [-6.89, 12.77, 19.61], [-5.61, 13.92, 19.88], [-5.61, 9.09, 20.26], [2.81, 5.22, 20.43], [-8.42, 10.05, 20.81], [-9.7, 8.9, 21.08], [-6.89, 9.43, 21.4], [2.47, 3.88, 21.48], [0.22, 6.52, 21.56], [3.03, 6.51, 21.54], [1.64, 7.41, 21.96], [4.43, 6.4, 22.55], [-6.8, 9.36, 23.14], [2.73, 4.08, 23.19], [-6.94, 12.64, 23.41], [-8.25, 10.16, 23.64], [-9.6, 7.65, 23.7], [-6.76, 7.73, 23.71], [0.11, 2.29, 24.01], [1.54, 4.9, 24.15], [-5.68, 11.91, 24.35], [-9.59, 9.29, 24.22], [1.66, 6.49, 24.81], [4.47, 7.34, 25.32], [0.14, 6.38, 25.57], [2.92, 6.83, 25.94], [-6.18, 11.57, 25.97], [-9.74, 9.36, 25.97], [-6.85, 8.8, 26.28], [-5.66, 10.01, 26.43], [-8.52, 8.44, 26.68], [-0.04, 0.75, 7.57], [-2.97, 2.34, 8.2], [1.6, 8.8, 7.72], [-1.34, 1.63, 8.05], [-3.43, 3.83, 7.85], [-5.53, 6.88, 8.06], [-2.66, 6.31, 8.42], [-3.93, 7.31, 8.68], [-1.16, 6.42, 9.18], [-1.21, 1.58, 9.86], [-2.96, 4.72, 9.16], [-1.27, 4.86, 9.86], [-2.72, 2.3, 10.01], [-4.03, 7.73, 10.35], [-1.15, 7.7, 10.36], [0.17, 10.17, 10.35], [-4.15, 4.97, 10.48], [-0.03, 4.11, 10.79], [1.6, 9.36, 10.88], [-4.0, 6.41, 11.43], [-1.17, 7.4, 12.03], [-5.39, 6.51, 12.45], [-2.6, 6.5, 12.43], [-0.32, 3.87, 12.52], [1.53, 9.43, 12.6], [-1.28, 1.16, 12.9], [-0.0, 2.3, 13.17], [-0.0, 5.22, 13.56], [2.81, 9.09, 13.72], [-2.81, 6.17, 14.11], [-4.08, 5.03, 14.38], [-1.28, 5.56, 14.68], [-3.12, 7.74, 14.76], [0.22, 10.41, 14.86], [-2.59, 2.63, 14.88], [-3.97, 3.56, 15.29], [-1.17, 2.56, 15.87], [-1.17, 5.5, 16.42], [2.81, 7.97, 16.44], [-1.28, 1.03, 16.69], [-2.59, 6.32, 16.97], [-3.97, 3.87, 16.99], [-1.16, 3.87, 16.99], [-5.4, 6.32, 17.01], [1.53, 8.77, 17.3], [-0.0, 0.22, 17.54], [-3.97, 5.5, 17.57], [1.64, 10.3, 18.11], [-1.17, 3.56, 18.69], [0.22, 10.37, 19.11], [-2.59, 2.66, 19.13], [5.3, 7.74, 19.23], [-4.08, 5.56, 19.3], [-1.28, 5.03, 19.61], [-0.0, 6.17, 19.88], [-0.0, 1.35, 20.26], [-2.81, 5.22, 20.43], [-2.81, 2.3, 20.81], [1.53, 8.9, 21.08], [-1.26, 1.71, 21.4], [-3.08, 3.89, 21.49], [-5.4, 6.51, 21.57], [-2.58, 6.51, 21.56], [-3.98, 7.42, 21.98], [-1.17, 6.47, 22.57], [-1.19, 1.62, 23.13], [-2.76, 4.14, 23.19], [-1.31, 5.04, 23.55], [-2.6, 2.47, 23.64], [1.65, 7.76, 23.62], [4.41, 7.7, 23.65], [0.17, 10.31, 23.76], [-4.03, 4.92, 24.07], [-0.14, 4.78, 24.87], [1.6, 9.4, 24.12], [-3.97, 6.48, 24.83], [-1.11, 7.44, 25.29], [-5.37, 6.41, 25.82], [-2.66, 6.92, 25.83], [-0.57, 3.83, 26.19], [1.51, 9.29, 25.82], [-1.27, 1.07, 26.27], [-0.15, 2.29, 25.82], [2.72, 8.42, 26.66], [-10.02, 9.35, 52.95], [-1.19, 2.09, 52.34], [2.97, 7.32, 52.3], [-0.07, 11.2, 52.16], [-9.53, 7.88, 51.0], [-5.78, 13.41, 51.08], [-1.85, 12.43, 50.19], [1.37, 7.36, 50.13], [-1.52, 3.51, 50.13], [1.71, 10.01, 50.08], [3.72, 6.88, 49.04], [-0.18, 1.49, 49.07], [-0.04, 11.21, 48.09], [-1.87, 4.82, 47.86], [-0.07, 7.28, 47.86], [-7.11, 13.18, 46.89], [-9.91, 9.31, 46.89], [1.69, 6.06, 45.93], [-0.11, 3.61, 45.93], [-5.76, 15.16, 45.71], [-3.93, 4.05, 44.69], [-0.03, 9.44, 44.7], [3.74, 8.59, 43.72], [-1.5, 3.51, 43.68], [1.31, 7.38, 43.68], [-3.92, 13.91, 43.65], [-1.88, 10.71, 42.67], [-5.77, 5.31, 42.66], [-5.65, 15.08, 41.66], [0.94, 8.69, 41.43], [-2.88, 3.41, 41.44], [-9.92, 9.31, 40.47], [-7.11, 13.19, 40.47], [-1.12, 2.19, 39.51], [2.69, 7.48, 39.51], [-0.15, 11.29, 39.29], [-9.54, 7.92, 38.27], [-5.65, 13.31, 38.28], [-1.88, 12.46, 37.29], [1.31, 7.38, 37.26], [-1.5, 3.51, 37.26], [1.69, 10.04, 37.23], [3.74, 6.84, 36.25], [-0.16, 1.44, 36.23], [-0.04, 11.21, 35.23], [-1.87, 4.82, 35.01], [-0.07, 7.28, 35.01], [-4.3, 5.44, 34.05], [-9.91, 9.31, 34.05], [1.7, 6.07, 33.02], [-0.1, 3.63, 33.03], [-5.74, 15.15, 32.86], [-3.93, 4.08, 31.79], [-0.04, 9.44, 31.83], [3.81, 8.64, 30.86], [-1.44, 3.6, 30.72], [1.38, 7.42, 30.79], [-3.98, 13.87, 30.82], [-1.96, 10.54, 29.77], [-5.98, 5.19, 29.79], [-5.63, 15.09, 28.78], [1.29, 8.91, 28.68], [-2.94, 3.69, 28.56], [-6.51, 13.03, 27.46], [-1.6, 9.35, 52.95], [-4.0, 9.83, 52.34], [-5.45, 7.32, 52.3], [-8.49, 11.2, 52.16], [-1.11, 7.88, 51.0], [-2.97, 5.67, 51.08], [0.96, 4.69, 50.19], [-7.05, 7.36, 50.13], [-4.32, 11.26, 50.13], [-6.71, 10.01, 50.08], [-4.7, 6.88, 49.04], [-2.99, 9.23, 49.07], [-8.46, 11.21, 48.09], [-4.68, 12.56, 47.86], [-8.49, 7.28, 47.86], [-4.3, 5.44, 46.89], [-1.49, 9.31, 46.89], [-6.73, 6.06, 45.93], [-2.92, 11.35, 45.93], [-2.95, 7.42, 45.71], [-6.73, 11.79, 44.69], [-8.45, 9.44, 44.7], [-4.68, 8.59, 43.72], [-4.3, 11.25, 43.68], [-7.11, 7.38, 43.68], [-1.11, 6.16, 43.65], [0.93, 2.97, 42.67], [2.65, 5.31, 42.66], [-2.84, 7.33, 41.66], [-7.48, 8.69, 41.43], [-5.69, 11.15, 41.44], [-1.5, 9.31, 40.47], [-4.3, 5.44, 40.47], [-3.93, 9.93, 39.51], [-5.73, 7.48, 39.51], [-8.57, 11.29, 39.29], [-1.12, 7.92, 38.27], [-2.84, 5.57, 38.28], [0.93, 4.72, 37.29], [-7.11, 7.38, 37.26], [-4.3, 11.25, 37.26], [-6.73, 10.04, 37.23], [-4.68, 6.84, 36.25], [-2.96, 9.19, 36.23], [-8.46, 11.21, 35.23], [-4.68, 12.56, 35.01], [-8.49, 7.28, 35.01], [-7.11, 13.18, 34.05], [-1.49, 9.31, 34.05], [-6.74, 6.03, 33.1], [-2.89, 11.34, 33.1], [-2.91, 7.4, 32.83], [-6.71, 11.85, 31.84], [-8.44, 9.52, 31.95], [-4.8, 8.57, 31.0], [-4.29, 11.2, 30.93], [-7.18, 7.35, 30.88], [-1.1, 6.25, 30.61], [1.08, 3.1, 29.77], [2.97, 5.4, 29.56], [-3.43, 7.19, 28.83], [-7.84, 9.03, 29.03], [-5.6, 11.07, 28.73], [-4.75, 5.24, 27.54]], "largest_force_eV_per_A": 0.061}, "notes_on_the_results": {"warnings": ["Alone, the slab of Si₃N₄ has states deep in its gap, as a face that isn't fully reconstructed does. Its bare levels, the dipole and the work may therefore be far from a real surface's, and so may the line-up where the crystals hardly bond.", "IrSb₃'s bare levels, and so the dipole, are those of its partly filled plane, and may be far from a real surface's. So may the line-up, where the crystals hardly bond.", "Alone, the slab of IrSb₃ has rearranged, moving an atom of Ir by 2.2 Å. Its bare levels are that slab's, and the work is measured against it.", "The joined cell is the search's own, and wasn't started again from the lower bare film, so it may not be the lowest. A lower one would have a higher work, and could have another line-up and dipole.", "The comparison with measurements had each search's own bare slabs and joined cell, so it doesn't test a work that is found this way."], "why_null": "Values of valence_offset_eV, conduction_offset_eV, work_of_separation_J_per_m2, interface_dipole_eV, alignment and other_endings that aren't known to be sound are left out."}, "run_times": ["structure search with the learned potential PET-MAD and D3 (380 atoms): 1,423 s on 16 vCPUs (AMD EPYC).", "r²SCAN+rVV10 potentials and edges of a bulk crystal in our DFT code, 2 runs (16 to 28 atoms): 8 s each on 16 vCPUs (AMD EPYC).", "HSE06 band edges of a bulk crystal in our DFT code, 2 runs (16 to 28 atoms): 12 to 13 s each on 16 vCPUs (AMD EPYC).", "r²SCAN+rVV10 relaxation of a slab in our DFT code, 6 runs (128 to 380 atoms): 286 to 3,796 s each on 16 vCPUs (Intel Xeon).", "r²SCAN+rVV10 single point of a slab in our DFT code, 5 runs (128 to 380 atoms): 124 to 669 s each on 16 vCPUs (AMD EPYC, Intel Xeon).", "r²SCAN+rVV10 relaxation of the film that starts from the table's slab in our DFT code (128 atoms): 486 s on 16 vCPUs (Intel Xeon).", "r²SCAN+rVV10 single point of the film that starts from the table's slab in our DFT code (128 atoms): 100 s on 16 vCPUs (Intel Xeon).", "HSE06 band edges of Si₃N₄, at listed points and over the zone, in our DFT code (28 atoms): 23 s on 16 vCPUs (AMD EPYC).", "HSE06 band edges of IrSb₃, at listed points and over the zone, in our DFT code (16 atoms): 13 s on 16 vCPUs (AMD EPYC)."]}